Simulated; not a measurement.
{"material": "R-3c Ni₃C(10-14) on F-43m AlAs(110)", "family": "metals on semiconductors and insulators", "design": {"substrate": "AlAs", "film": "Ni3C", "fit": 1}, "method": "One abrupt interface between two stoichiometric slabs in vacuum, at 0 K, with the film strained to the substrate. Indices are on the axes of each space group's standard setting. Each crystal was relaxed beforehand in r²SCAN+rVV10 in VASP. The learned potential PET-MAD ranked its faces and endings, and with D3 chose the arrangement, and but for magnetic metals and some other magnets set the film's thinning and inner displacements and each slab's far face, which DFT holds as they are. r²SCAN+rVV10 in our DFT code (PAW, 480 eV, dipole correction) relaxed up to 6 Å on each side of the interface, and the same atoms of each slab alone, for up to three pairs of endings. The values are those of the pair with the highest work of separation less the cost of its two cuts, which is the potential's less what the bare slabs gain in DFT. Band edges are those of the unstrained bulk crystals in HSE06, plus any spin–orbit shift from r²SCAN in VASP, lined up by the atoms' potentials in each slab's middle, and followed to the interface along any field there.", "check_against_measurements": {"summary": "The barriers were compared with published measurements on 249 pairs, whatever face was measured and with a pair's two barriers related by its measured gap, and were 0.45 eV off for electrons and 0.53 for holes (root mean square), with the largest misses on wide gaps. Their differences between two substrates under one metal beat predicting none, though for electrons only narrowly without the gaps of over 5 eV, but those between two metals on one substrate didn't: they were 0.44 eV off against 0.38, though 70% of those measured at 0.2 eV or more had the right sign. The works were compared with those of 62 pairs, mostly from liquid drops on ceramics or glass and then raised by 28% (the median by which the solid metals' calculated surface energies exceed their liquids' measured surface tensions), and were 0.76 J/m² too high on average, most of all on nitrides, SiC and diamond, and their differences were worse than predicting none (1.04 against 0.54 J/m²). The dipole is unchecked. Where two metals' barriers were calculated to differ by 0.65 eV or more, the measured difference was typically a third of that, so a ranking of metals is the calculation's, and may not hold in real contacts. The 25 electron barriers that were calculated at 0.6 eV or less, with 1.5 eV or more for holes, were 0.5 eV too low on average. About a fifth of the library was added after this comparison: most of its magnets, ordered alloys and semimetals, every crystal of over 24 atoms, and those with Pr, Nd or a noble gas. Eleven electron barriers with those metals, seven of them Cr's, were then 0.77 eV off, or 0.43 without Cr on BN, which was 2.2 eV too low. Three more were stopped unfinished.", "properties": {"electron barrier": {"bar": "missed, with an error in a change of substrate of 0.63 eV, against a bar of 0.40 and 1.31 for predicting no change", "least_change_taken_as_resolved": "0.65 eV"}, "hole barrier": {"bar": "missed, with an error in a change of substrate of 0.80 eV, against a bar of 0.40 and 1.71 for predicting no change", "least_change_taken_as_resolved": "0.8 eV"}}, "failed": {"a barrier's change between two metals on one substrate": "an error of 0.44 eV, against a bar of 0.40 and 0.38 for predicting no change", "work of separation": "an error in a change of 1.04 J/m², against a bar of 0.45 and 0.54 for predicting no change"}}, "known_limit": "Against measurements of liquid metals on crystals with a gap, this method's works of separation did worse than predicting no change. They are those of ideal, clean faces, and can be many times the measured ones, above all on diamond, SiC and nitrides. Our DFT code often warns that a k-mesh, which is shifted off Γ, lacks the crystal's symmetry. For 107 bulk crystals with that warning, the HSE06 gaps were within 0.1 eV of VASP's. Its effect on the slabs is untested.", "warnings": ["Nothing tests how far the two crystals would react in time, or whether this interface could be grown. Other faces, endings or oxygen contents can give very different values."], "caution": "Some of these results are doubtful; see the notes after them.", "substrate": {"formula": "AlAs", "space_group": "F-43m", "lattice_lengths_A": [5.667, 5.667, 5.667], "face": "(110)", "cells_in_the_ending": 1, "outer_planes_before_relaxing": "AlAs, AlAs at 2.0 Å", "on_the_relaxed_bare_face": "each element's outermost atom lies at a depth of 0.0 Å for As and 0.7 Å for Al", "hse06_gap_eV": 1.98, "r2scan_rvv10_gap_without_spin_orbit_coupling_eV": 1.76, "spin_orbit_coupling_included": true, "bare_ionisation_energy_eV": 5.74, "bare_electron_affinity_eV": 3.76}, "film": {"formula": "Ni3C", "space_group": "R-3c", "lattice_lengths_A": [4.548, 4.548, 12.779], "face": "(10-14)", "cells_in_the_ending": 1, "outer_planes_before_relaxing": "Ni₂, Ni₂ at 0.9 Å, Ni₂C₂ at 1.7 Å, Ni₂ at 2.5 Å", "on_the_relaxed_bare_face": "each element's outermost atom lies at a depth of 0.0 Å for Ni and 1.4 Å for C", "note": "The lattice lengths are the unstrained crystal's, and the bare levels the strained film's.", "bare_work_function_eV": 4.34}, "fit": "3 cells of Ni₃C(10-14) on 4 of AlAs(110), with [3-2-1-1] along [1-10], in 90.8 Å² and 192 atoms; the film is strained by +1.7% and −3.2% in the plane and +0.5% along its normal", "values": {"electron_barrier_eV": 0.88, "hole_barrier_eV": 1.1, "work_of_separation_J_per_m2": 2.82, "shortest_distance_across_A": 2.28, "interface_dipole_eV": -0.3}, "standard_errors": {}, "definitions": {"electron_barrier_eV": "The substrate's conduction edge less the Fermi level.", "hole_barrier_eV": "The Fermi level less the substrate's valence edge.", "work_of_separation_J_per_m2": "The energy to part the interface into two relaxed slabs, with the film still strained.", "shortest_distance_across_A": "The shortest distance between an atom of the substrate and one of the film.", "interface_dipole_eV": "How far joining raises the film's levels against the substrate's, from where a common vacuum level puts them."}, "search": ["the learned potential PET-MAD, with D3's dispersion, relaxed 48 placings of 3 pairs of endings, and has a work of separation of 3.00 J/m² for this one", "AlAs ends, before relaxing and in one cell of its face, in AlAs, AlAs at 2.0 Å", "Ni₃C ends, before relaxing and in one cell of its face, in Ni₂, Ni₂ at 0.9 Å, Ni₂C₂ at 1.7 Å, Ni₂ at 2.5 Å"], "other_endings": ["in the same DFT with Ni₃C ending in Ni₂, Ni₂C₂ at 0.8 Å, Ni₂ at 1.6 Å, Ni₂ at 2.5 Å, which ranks 0.59 J/m² behind: electron barrier 0.89 eV, hole barrier 1.09 eV, dipole +0.13 eV and work of separation 2.02 J/m², with a bare work function of 4.78 eV for Ni₃C and Ni–As nearest across (its joined cell's furthest atom, of Al, moved 0.87 Å)", "in the same DFT with Ni₃C ending in Ni₂C₂, Ni₂ at 0.8 Å, Ni₂ at 1.7 Å, Ni₂C₂ at 2.5 Å, which ranks 1.19 J/m² behind: electron barrier 0.85 eV, hole barrier 1.13 eV, dipole +0.84 eV and work of separation 1.62 J/m², with a bare work function of 5.44 eV for Ni₃C and C–Al nearest across (its joined cell's furthest atom, of As, moved 0.47 Å)"], "bonding": "shortest distance across 2.28 Å (Ni–As, the film's atom first); contacts within 1.17 times their covalent radii and 0.7 Å of both atoms' shortest: Ni–As 19.8 per nm² at 2.28–2.73 Å, Ni–Al 22.0 per nm² at 2.32–2.87 Å", "structure": {"cell_A": [[8.015, 0.0, 0.0], [0.0, 11.334, 0.0], [0.0, 0.0, 43.2]], "symbols": "Al As Al As Al As Al As Al As Al As Al As Al As Al As Al As Al As Al As Al As Al As Al As Al As Al As Al As Al As Al As Al As Al As Al As Al As Al As Al As Al As Al As Al As Al As Al As Al As Al As Al As Al As Al As Ni Ni C C Ni Ni Ni Ni Ni Ni C C Ni Ni Ni Ni Ni Ni C C Ni Ni Ni Ni Ni Ni C C Ni Ni Ni Ni Ni Ni C C Ni Ni Ni Ni Ni Ni C C Ni Ni Ni Ni Ni Ni C C Ni Ni Ni Ni Ni Ni C C Ni Ni Ni Ni Ni Ni C C Ni Ni Ni Ni Ni Ni C C Ni Ni Ni Ni Ni Ni C C Ni Ni Ni Ni Ni Ni C C Ni Ni Ni Ni Ni Ni C C Ni Ni Ni Ni Ni Ni C C Ni Ni Ni Ni Ni Ni C C Ni Ni Ni Ni", "substrate_atoms": 72, "positions_from_the_learned_potential_A": [[8.01, 10.91, 7.83], [2.0, 4.08, 7.15], [2.0, 2.85, 9.27], [8.01, 1.43, 9.39], [0.0, 11.32, 11.39], [2.0, 4.22, 11.35], [2.0, 2.83, 13.37], [0.0, 1.42, 13.37], [0.0, 0.0, 15.38], [2.0, 4.25, 15.38], [2.0, 2.83, 17.38], [0.0, 1.42, 17.38], [8.01, 11.29, 19.39], [2.01, 4.33, 19.3], [2.15, 2.67, 21.03], [0.11, 1.39, 21.38], [0.34, 1.8, 23.82], [2.42, 3.77, 23.15], [8.01, 5.24, 7.83], [2.0, 9.75, 7.15], [2.0, 8.52, 9.27], [8.01, 7.09, 9.39], [0.0, 5.65, 11.39], [2.0, 9.89, 11.35], [2.0, 8.5, 13.37], [0.0, 7.08, 13.37], [0.0, 5.67, 15.38], [2.0, 9.92, 15.38], [2.0, 8.5, 17.38], [0.0, 7.08, 17.38], [7.97, 5.63, 19.29], [2.02, 9.93, 19.41], [1.89, 8.48, 21.36], [7.9, 7.13, 21.18], [7.88, 6.14, 23.34], [1.34, 9.03, 23.79], [4.0, 10.91, 7.83], [6.01, 4.08, 7.15], [6.01, 2.85, 9.27], [4.01, 1.43, 9.39], [4.01, 11.32, 11.39], [6.01, 4.22, 11.35], [6.01, 2.83, 13.37], [4.01, 1.42, 13.37], [4.01, 0.0, 15.38], [6.01, 4.25, 15.38], [6.01, 2.83, 17.38], [4.01, 1.42, 17.38], [4.06, 11.29, 19.35], [5.97, 4.28, 19.34], [6.15, 2.82, 21.26], [4.17, 1.36, 21.32], [3.86, 1.15, 23.77], [6.35, 4.19, 23.3], [4.0, 5.24, 7.83], [6.01, 9.75, 7.15], [6.01, 8.52, 9.27], [4.01, 7.09, 9.39], [4.01, 5.65, 11.39], [6.01, 9.89, 11.35], [6.01, 8.5, 13.37], [4.01, 7.08, 13.37], [4.01, 5.67, 15.38], [6.01, 9.92, 15.38], [6.01, 8.5, 17.38], [4.01, 7.08, 17.38], [4.0, 5.73, 19.41], [6.01, 9.87, 19.44], [5.89, 8.52, 21.52], [3.89, 7.07, 21.52], [3.32, 6.01, 23.74], [5.78, 9.73, 23.79], [6.57, 7.93, 35.93], [0.39, 4.86, 35.93], [4.83, 8.36, 36.05], [7.42, 6.36, 36.05], [5.99, 5.52, 35.27], [5.14, 9.99, 35.26], [4.64, 7.45, 34.44], [0.2, 6.84, 34.44], [7.69, 4.45, 33.56], [6.73, 8.74, 33.56], [0.53, 8.48, 33.6], [5.88, 10.37, 33.59], [4.43, 9.49, 32.78], [6.22, 6.36, 32.78], [0.38, 7.66, 31.92], [3.93, 7.01, 31.92], [6.1, 8.4, 31.11], [7.8, 5.15, 31.11], [4.28, 8.67, 31.11], [6.95, 6.78, 31.11], [5.5, 5.89, 30.3], [4.64, 10.32, 30.3], [4.12, 7.83, 29.44], [7.68, 7.18, 29.44], [7.17, 4.81, 28.62], [6.2, 9.11, 28.63], [0.0, 8.84, 28.64], [5.35, 10.73, 28.63], [1.24, 6.06, 27.79], [5.73, 6.73, 27.8], [7.88, 7.99, 27.0], [3.37, 7.37, 26.93], [5.55, 8.8, 26.13], [7.26, 5.54, 26.12], [3.71, 9.03, 26.17], [6.44, 7.18, 26.08], [4.98, 6.28, 25.41], [1.43, 6.83, 25.12], [3.55, 8.33, 24.47], [7.26, 7.99, 24.6], [1.23, 0.37, 35.93], [3.07, 8.64, 35.93], [7.5, 0.81, 36.05], [2.08, 10.14, 36.05], [0.65, 9.3, 35.27], [7.81, 2.43, 35.26], [7.31, 11.23, 34.44], [2.88, 10.62, 34.44], [2.35, 8.22, 33.56], [1.38, 1.19, 33.56], [3.2, 0.93, 33.6], [0.53, 2.82, 33.59], [7.1, 1.93, 32.78], [0.88, 10.14, 32.78], [3.06, 0.1, 31.92], [6.6, 10.79, 31.92], [0.75, 0.85, 31.11], [2.46, 8.93, 31.11], [6.95, 1.11, 31.11], [1.61, 10.56, 31.11], [0.16, 9.67, 30.3], [7.31, 2.76, 30.3], [6.79, 0.29, 29.44], [2.34, 10.98, 29.44], [1.82, 8.58, 28.63], [0.87, 1.57, 28.64], [2.69, 1.3, 28.64], [0.01, 3.19, 28.62], [3.9, 9.85, 27.83], [0.37, 10.52, 27.86], [2.56, 0.51, 26.95], [6.09, 11.14, 26.98], [0.23, 1.24, 26.15], [1.88, 9.28, 26.17], [6.39, 1.44, 26.17], [1.1, 10.96, 26.23], [7.74, 10.22, 25.24], [4.14, 10.65, 25.29], [6.17, 0.62, 24.53], [1.85, 11.28, 24.55], [3.9, 4.15, 35.93], [5.74, 1.08, 35.93], [2.16, 4.59, 36.05], [4.75, 2.58, 36.05], [3.32, 1.75, 35.27], [2.47, 6.21, 35.26], [1.97, 3.68, 34.44], [5.55, 3.06, 34.44], [5.02, 0.67, 33.56], [4.06, 4.97, 33.56], [5.87, 4.7, 33.6], [3.21, 6.6, 33.59], [1.76, 5.71, 32.78], [3.55, 2.59, 32.78], [5.73, 3.88, 31.92], [1.26, 3.23, 31.92], [3.43, 4.62, 31.11], [5.13, 1.37, 31.11], [1.6, 4.89, 31.11], [4.28, 3.0, 31.11], [2.83, 2.11, 30.3], [1.97, 6.54, 30.3], [1.45, 4.07, 29.44], [5.0, 3.42, 29.43], [4.5, 1.03, 28.63], [3.54, 5.34, 28.64], [5.35, 5.08, 28.61], [2.68, 6.95, 28.62], [6.58, 2.31, 27.81], [3.03, 2.96, 27.81], [5.18, 4.25, 26.94], [0.75, 3.61, 26.94], [2.88, 5.02, 26.14], [4.57, 1.74, 26.1], [1.06, 5.27, 26.1], [3.72, 3.37, 26.16], [2.37, 2.44, 25.14], [6.71, 3.03, 25.26], [0.66, 4.29, 24.51], [4.39, 3.9, 24.49]], "relaxed_positions_A": [[8.01, 10.91, 7.83], [2.0, 4.08, 7.15], [2.0, 2.85, 9.27], [8.01, 1.43, 9.39], [0.0, 11.32, 11.39], [2.0, 4.22, 11.35], [2.0, 2.83, 13.37], [0.0, 1.42, 13.37], [0.0, 0.0, 15.38], [2.0, 4.25, 15.38], [2.0, 2.83, 17.38], [0.0, 1.42, 17.38], [8.01, 11.29, 19.4], [2.01, 4.32, 19.3], [2.13, 2.68, 21.04], [0.09, 1.39, 21.38], [0.32, 1.78, 23.85], [2.43, 3.78, 23.17], [8.01, 5.24, 7.83], [2.0, 9.75, 7.15], [2.0, 8.52, 9.27], [8.01, 7.09, 9.39], [0.0, 5.65, 11.39], [2.0, 9.89, 11.35], [2.0, 8.5, 13.37], [0.0, 7.08, 13.37], [0.0, 5.67, 15.38], [2.0, 9.92, 15.38], [2.0, 8.5, 17.38], [0.0, 7.08, 17.38], [7.96, 5.63, 19.31], [2.02, 9.93, 19.41], [1.93, 8.49, 21.39], [7.92, 7.15, 21.19], [7.88, 6.11, 23.34], [1.33, 8.99, 23.83], [4.0, 10.91, 7.83], [6.01, 4.08, 7.15], [6.01, 2.85, 9.27], [4.01, 1.43, 9.39], [4.01, 11.32, 11.39], [6.01, 4.22, 11.35], [6.01, 2.83, 13.37], [4.01, 1.42, 13.37], [4.01, 0.0, 15.38], [6.01, 4.25, 15.38], [6.01, 2.83, 17.38], [4.01, 1.42, 17.38], [4.06, 11.29, 19.36], [5.97, 4.27, 19.34], [6.14, 2.83, 21.29], [4.16, 1.37, 21.33], [3.86, 1.17, 23.79], [6.35, 4.21, 23.33], [4.0, 5.24, 7.83], [6.01, 9.75, 7.15], [6.01, 8.52, 9.27], [4.01, 7.09, 9.39], [4.01, 5.65, 11.39], [6.01, 9.89, 11.35], [6.01, 8.5, 13.37], [4.01, 7.08, 13.37], [4.01, 5.67, 15.38], [6.01, 9.92, 15.38], [6.01, 8.5, 17.38], [4.01, 7.08, 17.38], [4.0, 5.72, 19.42], [6.01, 9.86, 19.44], [5.9, 8.53, 21.55], [3.92, 7.07, 21.5], [3.33, 6.01, 23.73], [5.78, 9.74, 23.82], [6.58, 7.93, 35.96], [0.4, 4.86, 35.96], [4.84, 8.36, 36.08], [7.43, 6.36, 36.07], [6.0, 5.52, 35.29], [5.15, 9.99, 35.29], [4.64, 7.45, 34.47], [0.21, 6.84, 34.47], [7.7, 4.45, 33.59], [6.73, 8.74, 33.59], [0.53, 8.48, 33.62], [5.88, 10.37, 33.62], [4.43, 9.49, 32.81], [6.23, 6.36, 32.81], [0.39, 7.66, 31.94], [3.93, 7.01, 31.94], [6.1, 8.4, 31.14], [7.8, 5.15, 31.14], [4.28, 8.67, 31.14], [6.95, 6.78, 31.14], [5.51, 5.89, 30.32], [4.64, 10.32, 30.32], [4.13, 7.83, 29.46], [7.68, 7.19, 29.46], [7.16, 4.81, 28.64], [6.2, 9.11, 28.65], [0.0, 8.85, 28.65], [5.35, 10.74, 28.65], [1.23, 6.06, 27.83], [5.74, 6.74, 27.82], [7.89, 7.99, 27.01], [3.4, 7.35, 26.96], [5.54, 8.79, 26.15], [7.27, 5.55, 26.13], [3.71, 9.03, 26.2], [6.43, 7.18, 26.11], [4.99, 6.25, 25.42], [1.45, 6.84, 25.11], [3.55, 8.33, 24.5], [7.26, 7.95, 24.61], [1.23, 0.37, 35.96], [3.07, 8.64, 35.96], [7.51, 0.81, 36.08], [2.09, 10.14, 36.07], [0.66, 9.3, 35.29], [7.82, 2.43, 35.29], [7.32, 11.23, 34.47], [2.88, 10.62, 34.47], [2.35, 8.22, 33.59], [1.39, 1.19, 33.59], [3.21, 0.93, 33.62], [0.54, 2.82, 33.62], [7.1, 1.93, 32.81], [0.89, 10.14, 32.81], [3.06, 0.1, 31.94], [6.6, 10.79, 31.94], [0.76, 0.85, 31.14], [2.46, 8.93, 31.14], [6.95, 1.11, 31.14], [1.61, 10.56, 31.14], [0.16, 9.67, 30.32], [7.31, 2.76, 30.32], [6.79, 0.3, 29.46], [2.33, 10.98, 29.46], [1.82, 8.58, 28.66], [0.87, 1.57, 28.66], [2.68, 1.3, 28.65], [0.01, 3.19, 28.64], [3.89, 9.85, 27.86], [0.36, 10.52, 27.88], [2.56, 0.5, 26.97], [6.1, 11.13, 26.99], [0.22, 1.25, 26.2], [1.88, 9.28, 26.22], [6.39, 1.46, 26.22], [1.09, 10.97, 26.24], [7.73, 10.19, 25.26], [4.13, 10.63, 25.3], [6.16, 0.62, 24.58], [1.84, 11.27, 24.57], [3.9, 4.15, 35.96], [5.74, 1.08, 35.96], [2.17, 4.59, 36.08], [4.76, 2.58, 36.07], [3.33, 1.75, 35.29], [2.48, 6.21, 35.29], [1.97, 3.68, 34.47], [5.55, 3.06, 34.47], [5.03, 0.67, 33.59], [4.06, 4.97, 33.59], [5.88, 4.7, 33.62], [3.21, 6.6, 33.62], [1.76, 5.71, 32.81], [3.56, 2.59, 32.81], [5.73, 3.88, 31.94], [1.26, 3.23, 31.94], [3.43, 4.63, 31.14], [5.13, 1.37, 31.14], [1.61, 4.89, 31.14], [4.28, 3.0, 31.14], [2.84, 2.11, 30.32], [1.97, 6.54, 30.32], [1.45, 4.08, 29.46], [5.0, 3.43, 29.46], [4.5, 1.02, 28.65], [3.54, 5.34, 28.66], [5.35, 5.08, 28.63], [2.67, 6.95, 28.64], [6.56, 2.3, 27.86], [3.04, 2.97, 27.85], [5.18, 4.24, 26.96], [0.74, 3.62, 26.97], [2.87, 5.03, 26.17], [4.57, 1.74, 26.15], [1.06, 5.28, 26.13], [3.7, 3.37, 26.18], [2.35, 2.42, 25.17], [6.72, 3.03, 25.29], [0.68, 4.28, 24.54], [4.38, 3.9, 24.52]], "largest_force_eV_per_A": 0.017}, "notes_on_the_results": {"warnings": ["The joined cell has rearranged, moving an atom of Al in AlAs by 1.9 Å, and another search could end elsewhere.", "The crystals have begun to react or mix, and the values include that. These atoms have lost at least half of their shortest bonds to their own crystal, and are bonded to the other: 2 As of AlAs (from Al to Ni)."]}, "run_times": ["structure search with the learned potential PET-MAD and D3 (192 atoms): 421 s on 16 vCPUs (Intel Xeon).", "r²SCAN+rVV10 potentials and edges of a bulk crystal in our DFT code (2 atoms): 4 s on 16 vCPUs (AMD EPYC).", "HSE06 band edges of a bulk crystal in our DFT code (2 atoms): 6 s on 16 vCPUs (AMD EPYC).", "r²SCAN+rVV10 relaxation of a slab in our DFT code, 7 runs (72 to 192 atoms): 39 to 685 s each on 16 vCPUs (AMD EPYC, Intel Xeon).", "r²SCAN+rVV10 single point of a slab in our DFT code, 7 runs (72 to 192 atoms): 85 to 854 s each on 16 vCPUs (AMD EPYC, Intel Xeon)."]}